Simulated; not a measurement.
{"series": "Thermal ALD from Ir(acac)(CO)2 and Si2H6", "what_changes": "the film or its face", "about": "These values are gathered from the members' own records, and the series may have further members that aren't given here. A pair of members is compared in the methods that have both. The methods disagree on it if two put it in opposite orders, each by more than any stated margin, and it's otherwise too close to tell if one is within that margin. Signs are counted likewise. A percentage is null where the mean size is within the margin. Agreement between methods doesn't show that they're right.", "quantities": [{"quantity": "the lowest temperature at which the precursor by itself goes on depositing its metal, or a carbide, nitride, oxide or phosphide of it, in K", "methods_and_checks": ["Our own mean-field simulations of thermal ALD on one face of the film, every 25 °C from 50 to 650 °C, with rate constants from plane-wave DFT: rev-vdW-DF2's structures and vibrations, and each functional's single points. Doses are 10 Pa of the precursor for 2 s and 100 Pa of each co-reactant for 10 s. optB88-vdW is close kin to rev-vdW-DF2, and RPBE has no dispersion, which can give a molecule a false barrier to landing. The model has only the film's own surface and buries free carbon only where a quantity says so, so it can miss the decomposition that ends a real window. It assumes that by-products never return, so that an uphill cycle can run, that a dose of Si or B limits itself, and that just one layer of a compound film can react in a cycle, and mixes freely. It also assumes that H and a co-reactant's own species don't crowd the precursor's, though in DFT's layers they do. Many windows rest on that, so a note gives rev-vdW-DF2's value with shared crowding where it differs. Each cycle has its own list of steps, whose choice can change a carbon-bearing precursor's growth hundreds of times, and decide whether there is any. A full layer can jam, since a step's products need their whole size in it, which can give a false lack of growth. Growth can be very sensitive to those sizes: making one residue 7% smaller cut one cycle's a hundredfold, and giving fragments that differ only in H their own sizes, in place of one, moved some onsets by over 200 K, in several functionals alike. Growth counts as the film's where it's near its composition, the precursor doesn't go on depositing with its residues, and no one foreign solid stays favoured, with over one atom a nm² of its foreign elements on the face, through all the doses (in unlimited growth, the precursor's) of the last cycle, or of most of the last ones where they swing. One usually is after some dose, so a real film may be impure. Growth doesn't count as self-limited where a longer dose of the precursor, or of a co-reactant with Al or Zn, was found to raise the deposit steeply, to several layers. All four functionals put every checked deposition from a halide, a carbonyl or RuO4 too far uphill, by about half of its enthalpy's mean size, so a lack of growth, or etching, may be false even where they agree. This model missed our pass mark against published processes (70% of each outcome right, and temperatures within 50 K, better than guessing their median and 75% in order). So did an earlier version, whose cases guided its changes. It ran at its own doses, on flat faces, and is fitted to no case, but wasn't built blind to any. Growth counted, self-limited or not, at any temperature that the paper tried, unless one foreign solid stayed favoured. The figures are rev-vdW-DF2's. Its new cases are too few for a pass. Of 6 processes that grew the metal, it grew it in 3, but all of those are just old cases with one more dose. In 6 that grew an oxide or a nitride, it grew no metal, but nothing else either. For 7 precursors, its temperatures of decomposition were a mean 219 K from the published ones (42% of the absolute temperature; +162 K with its sign), or 120 K (23%; +40 K) if their carbon can become graphite, against 85 K for guessing their median. Many of the published ones are only upper bounds, and one is disputed. On the old cases, which are no test of the changes, it grew the metal in 19 of the 24 that did (RPBE in 4, and rev-vdW-DF2 in 2 if every adsorbate crowds every other), and wrongly in 3 of the 11 that didn't. It was off by 78 K (16%; +58 K) in 18 lowest reported temperatures of growth, against 47 K for guessing, and by 267 K (50%; +255 K) in 8 of decomposition, or 126 K (24%; +37 K) with graphite, against 86 K. Temperatures outside 50 to 650 °C count as those ends, and without graphite 9 of the 15 precursors didn't decompose below 650 °C. Most of the processes that grew the metal burn the ligands of Ru, Rh or Ir, and none confirms the model's growth from a chloride, or of a silicide or an aluminide. The model also missed our pass mark on published processes for Co, Cu, Ni, Pt, W and four nitrides, with no silicide or aluminide among them. They were listed beforehand, but the model was then changed after runs on closely related cycles, and a few weren't calculated. In rev-vdW-DF2 it grew the metal in 13 of 15 that did (7 if every adsorbate crowds every other, and 4 in RPBE), though two of those were only a Cu precursor's own decomposition. The count stayed at 13 until more of nitrogen's steps were added, which made it 14, but that came after these results had been seen, so the gain is no test. It grew the metal in just 2 of 12 more that had been set aside as poorer tests. It grew a conducting nitride in 2 of 10 that did, and only from 450 °C. Of 28 that gave an oxide, another nitride or nothing, it wrongly grew the conductor in 11 (4 with that crowding), and nothing in 14. With O₂ or O₃ as the only co-reactant, all 12 processes of Co, Cu, Ni and W really gave oxides, but it gave the metal in 7. It was off by a mean 122 K (23% of the absolute temperature; +89 K with its sign) in 11 lowest reported temperatures of growth, most of all on the nitrides, against 79 K for guessing their median. In 11 temperatures of decomposition, many only bounds and none on Cu or Ni, it was off by 264 K (51%; +264 K), or 135 K (26%; +84 K) with graphite, against 66 K. Those figures count as 650 °C the 2 that didn't grow below that, and the 7 that didn't decompose (1 with graphite)."], "members": [{"member": "Ir(100)", "note": "No temperature can be given in rev-vdW-DF2, r²SCAN+rVV10, optB88-vdW and RPBE. The precursor's carbon has no sink in the model's main runs, so any that stays shuts the face, and limits the growth by assumption. A lack of deposition by the precursor alone, or a window's upper end, is therefore no sign that it's stable. In the other limit, if its carbon can also become graphite with no barrier, which may be too easy, the precursor alone first goes on depositing at 175 °C in rev-vdW-DF2. Only bare C atoms and chains become graphite, so any other fragments can jam the face, and delay that by over 100 K."}, {"member": "Ir(111)", "note": "No temperature can be given in RPBE. The precursor's carbon has no sink in the model's main runs, so any that stays shuts the face, and limits the growth by assumption. A lack of deposition by the precursor alone, or a window's upper end, is therefore no sign that it's stable. In the other limit, if its carbon can also become graphite with no barrier, which may be too easy, the precursor alone first goes on depositing at 175 °C in rev-vdW-DF2. Only bare C atoms and chains become graphite, so any other fragments can jam the face, and delay that by over 100 K.", "rev-vdW-DF2": 573.0, "r²SCAN+rVV10": 598.0, "optB88-vdW": 573.0}, {"member": "Ir(211)", "note": "No temperature can be given in RPBE. With shared crowding, 648 K. In the model all sites are alike, and each fragment and top has the best place that was found, so on this face every site can act as the step's edge, and the terraces have no paths of their own. As the precursor lands, a ligand already lets go of much of its hold on the metal, so its binding includes that, and its first barriers aren't those of the whole molecule. Whether a search finds such a form is partly chance, and can make similar precursors' binding differ by over 2 eV. The precursor's carbon has no sink in the model's main runs, so any that stays shuts the face, and limits the growth by assumption. A lack of deposition by the precursor alone, or a window's upper end, is therefore no sign that it's stable. In the other limit, if its carbon can also become graphite with no barrier, which may be too easy, the precursor alone first goes on depositing at 200 °C in rev-vdW-DF2. Only bare C atoms and chains become graphite, so any other fragments can jam the face, and delay that by over 100 K.", "rev-vdW-DF2": 898.0, "r²SCAN+rVV10": 823.0, "optB88-vdW": 523.0}, {"member": "IrSi(011)", "note": "No temperature can be given in r²SCAN+rVV10, optB88-vdW and RPBE. With shared crowding, 873 K. Any metal from the precursor by itself grows at this compound face's rates, though it would soon cover the face, so such growth may be false. As the precursor lands, a ligand already lets go of much of its hold on the metal, so its binding includes that, and its first barriers aren't those of the whole molecule. Whether a search finds such a form is partly chance, and can make similar precursors' binding differ by over 2 eV. The precursor's carbon has no sink in the model's main runs, so any that stays shuts the face, and limits the growth by assumption. A lack of deposition by the precursor alone, or a window's upper end, is therefore no sign that it's stable. In the other limit, if its carbon can also become graphite with no barrier, which may be too easy, the precursor alone first goes on depositing at 550 °C in rev-vdW-DF2. Only bare C atoms and chains become graphite, so any other fragments can jam the face, and delay that by over 100 K. Near or below the simulated amounts of O*, DFT's layers rebuild the face or react, so their saturation is unsure, and a real face may go on reacting.", "rev-vdW-DF2": 823.0}], "agreement": {"margin": 25.0, "all methods": {"on_each_member's_sign": {"agree": 2, "disagree": 0}, "on_each_pair's_order": {"agree": 0, "disagree": 1}}, "r²SCAN+rVV10 against rev-vdW-DF2": {"on_each_member's_sign": {"agree": 2, "disagree": 0}, "on_each_pair's_order": {"agree": 1, "disagree": 0}, "mean_difference": -25.0, "mean_absolute_difference_as_percent_of_the_mean_size": 6.8, "mean_absolute_difference_in_changes_between_members_as_percent_of_their_mean_size": 30.8}, "optB88-vdW against rev-vdW-DF2": {"on_each_member's_sign": {"agree": 2, "disagree": 0}, "on_each_pair's_order": {"agree": 0, "disagree": 1}, "mean_difference": -188.0, "mean_absolute_difference_as_percent_of_the_mean_size": 25.5, "mean_absolute_difference_in_changes_between_members_as_percent_of_their_mean_size": 115.4}}}, {"quantity": "the lowest temperature at which one dose of the precursor by itself leaves a C atom a nm² in broken ligands, in K", "methods_and_checks": ["Our own mean-field simulations of thermal ALD on one face of the film, every 25 °C from 50 to 650 °C, with rate constants from plane-wave DFT: rev-vdW-DF2's structures and vibrations, and each functional's single points. Doses are 10 Pa of the precursor for 2 s and 100 Pa of each co-reactant for 10 s. optB88-vdW is close kin to rev-vdW-DF2, and RPBE has no dispersion, which can give a molecule a false barrier to landing. The model has only the film's own surface and buries free carbon only where a quantity says so, so it can miss the decomposition that ends a real window. It assumes that by-products never return, so that an uphill cycle can run, that a dose of Si or B limits itself, and that just one layer of a compound film can react in a cycle, and mixes freely. It also assumes that H and a co-reactant's own species don't crowd the precursor's, though in DFT's layers they do. Many windows rest on that, so a note gives rev-vdW-DF2's value with shared crowding where it differs. Each cycle has its own list of steps, whose choice can change a carbon-bearing precursor's growth hundreds of times, and decide whether there is any. A full layer can jam, since a step's products need their whole size in it, which can give a false lack of growth. Growth can be very sensitive to those sizes: making one residue 7% smaller cut one cycle's a hundredfold, and giving fragments that differ only in H their own sizes, in place of one, moved some onsets by over 200 K, in several functionals alike. Growth counts as the film's where it's near its composition, the precursor doesn't go on depositing with its residues, and no one foreign solid stays favoured, with over one atom a nm² of its foreign elements on the face, through all the doses (in unlimited growth, the precursor's) of the last cycle, or of most of the last ones where they swing. One usually is after some dose, so a real film may be impure. Growth doesn't count as self-limited where a longer dose of the precursor, or of a co-reactant with Al or Zn, was found to raise the deposit steeply, to several layers. All four functionals put every checked deposition from a halide, a carbonyl or RuO4 too far uphill, by about half of its enthalpy's mean size, so a lack of growth, or etching, may be false even where they agree. This model missed our pass mark against published processes (70% of each outcome right, and temperatures within 50 K, better than guessing their median and 75% in order). So did an earlier version, whose cases guided its changes. It ran at its own doses, on flat faces, and is fitted to no case, but wasn't built blind to any. Growth counted, self-limited or not, at any temperature that the paper tried, unless one foreign solid stayed favoured. The figures are rev-vdW-DF2's. Its new cases are too few for a pass. Of 6 processes that grew the metal, it grew it in 3, but all of those are just old cases with one more dose. In 6 that grew an oxide or a nitride, it grew no metal, but nothing else either. For 7 precursors, its temperatures of decomposition were a mean 219 K from the published ones (42% of the absolute temperature; +162 K with its sign), or 120 K (23%; +40 K) if their carbon can become graphite, against 85 K for guessing their median. Many of the published ones are only upper bounds, and one is disputed. On the old cases, which are no test of the changes, it grew the metal in 19 of the 24 that did (RPBE in 4, and rev-vdW-DF2 in 2 if every adsorbate crowds every other), and wrongly in 3 of the 11 that didn't. It was off by 78 K (16%; +58 K) in 18 lowest reported temperatures of growth, against 47 K for guessing, and by 267 K (50%; +255 K) in 8 of decomposition, or 126 K (24%; +37 K) with graphite, against 86 K. Temperatures outside 50 to 650 °C count as those ends, and without graphite 9 of the 15 precursors didn't decompose below 650 °C. Most of the processes that grew the metal burn the ligands of Ru, Rh or Ir, and none confirms the model's growth from a chloride, or of a silicide or an aluminide. The model also missed our pass mark on published processes for Co, Cu, Ni, Pt, W and four nitrides, with no silicide or aluminide among them. They were listed beforehand, but the model was then changed after runs on closely related cycles, and a few weren't calculated. In rev-vdW-DF2 it grew the metal in 13 of 15 that did (7 if every adsorbate crowds every other, and 4 in RPBE), though two of those were only a Cu precursor's own decomposition. The count stayed at 13 until more of nitrogen's steps were added, which made it 14, but that came after these results had been seen, so the gain is no test. It grew the metal in just 2 of 12 more that had been set aside as poorer tests. It grew a conducting nitride in 2 of 10 that did, and only from 450 °C. Of 28 that gave an oxide, another nitride or nothing, it wrongly grew the conductor in 11 (4 with that crowding), and nothing in 14. With O₂ or O₃ as the only co-reactant, all 12 processes of Co, Cu, Ni and W really gave oxides, but it gave the metal in 7. It was off by a mean 122 K (23% of the absolute temperature; +89 K with its sign) in 11 lowest reported temperatures of growth, most of all on the nitrides, against 79 K for guessing their median. In 11 temperatures of decomposition, many only bounds and none on Cu or Ni, it was off by 264 K (51%; +264 K), or 135 K (26%; +84 K) with graphite, against 66 K. Those figures count as 650 °C the 2 that didn't grow below that, and the 7 that didn't decompose (1 with graphite)."], "members": [{"member": "Ir(100)", "note": "Perhaps lower in rev-vdW-DF2, r²SCAN+rVV10, optB88-vdW and RPBE. The precursor's carbon has no sink in the model's main runs, so any that stays shuts the face, and limits the growth by assumption. A lack of deposition by the precursor alone, or a window's upper end, is therefore no sign that it's stable. In the other limit, if its carbon can also become graphite with no barrier, which may be too easy, the precursor alone first goes on depositing at 175 °C in rev-vdW-DF2. Only bare C atoms and chains become graphite, so any other fragments can jam the face, and delay that by over 100 K.", "rev-vdW-DF2": 323.0, "r²SCAN+rVV10": 323.0, "optB88-vdW": 323.0, "RPBE": 323.0}, {"member": "Ir(111)", "note": "None up to 923 K in RPBE. Perhaps lower in rev-vdW-DF2, r²SCAN+rVV10 and optB88-vdW. The precursor's carbon has no sink in the model's main runs, so any that stays shuts the face, and limits the growth by assumption. A lack of deposition by the precursor alone, or a window's upper end, is therefore no sign that it's stable. In the other limit, if its carbon can also become graphite with no barrier, which may be too easy, the precursor alone first goes on depositing at 175 °C in rev-vdW-DF2. Only bare C atoms and chains become graphite, so any other fragments can jam the face, and delay that by over 100 K.", "rev-vdW-DF2": 323.0, "r²SCAN+rVV10": 323.0, "optB88-vdW": 323.0}, {"member": "Ir(211)", "note": "Perhaps lower in rev-vdW-DF2, r²SCAN+rVV10, optB88-vdW and RPBE. In the model all sites are alike, and each fragment and top has the best place that was found, so on this face every site can act as the step's edge, and the terraces have no paths of their own. As the precursor lands, a ligand already lets go of much of its hold on the metal, so its binding includes that, and its first barriers aren't those of the whole molecule. Whether a search finds such a form is partly chance, and can make similar precursors' binding differ by over 2 eV. The precursor's carbon has no sink in the model's main runs, so any that stays shuts the face, and limits the growth by assumption. A lack of deposition by the precursor alone, or a window's upper end, is therefore no sign that it's stable. In the other limit, if its carbon can also become graphite with no barrier, which may be too easy, the precursor alone first goes on depositing at 200 °C in rev-vdW-DF2. Only bare C atoms and chains become graphite, so any other fragments can jam the face, and delay that by over 100 K.", "rev-vdW-DF2": 323.0, "r²SCAN+rVV10": 323.0, "optB88-vdW": 323.0, "RPBE": 323.0}, {"member": "IrSi(011)", "note": "Perhaps lower in rev-vdW-DF2, r²SCAN+rVV10, optB88-vdW and RPBE. Any metal from the precursor by itself grows at this compound face's rates, though it would soon cover the face, so such growth may be false. As the precursor lands, a ligand already lets go of much of its hold on the metal, so its binding includes that, and its first barriers aren't those of the whole molecule. Whether a search finds such a form is partly chance, and can make similar precursors' binding differ by over 2 eV. The precursor's carbon has no sink in the model's main runs, so any that stays shuts the face, and limits the growth by assumption. A lack of deposition by the precursor alone, or a window's upper end, is therefore no sign that it's stable. In the other limit, if its carbon can also become graphite with no barrier, which may be too easy, the precursor alone first goes on depositing at 550 °C in rev-vdW-DF2. Only bare C atoms and chains become graphite, so any other fragments can jam the face, and delay that by over 100 K. Near or below the simulated amounts of O*, DFT's layers rebuild the face or react, so their saturation is unsure, and a real face may go on reacting.", "rev-vdW-DF2": 323.0, "r²SCAN+rVV10": 323.0, "optB88-vdW": 323.0, "RPBE": 323.0}], "agreement": {"margin": 25.0, "all methods but RPBE": {"on_each_member's_sign": {"agree": 4, "disagree": 0}, "on_each_pair's_order": {"agree": 0, "disagree": 0, "too_close_to_tell": 6}}, "all methods": {"on_each_member's_sign": {"agree": 4, "disagree": 0}, "on_each_pair's_order": {"agree": 0, "disagree": 0, "too_close_to_tell": 6}}, "r²SCAN+rVV10 against rev-vdW-DF2": {"on_each_member's_sign": {"agree": 4, "disagree": 0}, "on_each_pair's_order": {"agree": 0, "disagree": 0, "too_close_to_tell": 6}, "mean_difference": 0.0, "mean_absolute_difference_as_percent_of_the_mean_size": 0.0, "mean_absolute_difference_in_changes_between_members_as_percent_of_their_mean_size": null}, "optB88-vdW against rev-vdW-DF2": {"on_each_member's_sign": {"agree": 4, "disagree": 0}, "on_each_pair's_order": {"agree": 0, "disagree": 0, "too_close_to_tell": 6}, "mean_difference": 0.0, "mean_absolute_difference_as_percent_of_the_mean_size": 0.0, "mean_absolute_difference_in_changes_between_members_as_percent_of_their_mean_size": null}, "RPBE against rev-vdW-DF2": {"on_each_member's_sign": {"agree": 3, "disagree": 0}, "on_each_pair's_order": {"agree": 0, "disagree": 0, "too_close_to_tell": 3}, "mean_difference": 0.0, "mean_absolute_difference_as_percent_of_the_mean_size": 0.0, "mean_absolute_difference_in_changes_between_members_as_percent_of_their_mean_size": null}}}, {"quantity": "the lowest temperature at which the precursor by itself goes on depositing if its carbon can also become graphite with no barrier, in K", "methods_and_checks": ["Our own mean-field simulations of thermal ALD on one face of the film, every 25 °C from 50 to 650 °C, with rate constants from plane-wave DFT: rev-vdW-DF2's structures and vibrations, and each functional's single points. Doses are 10 Pa of the precursor for 2 s and 100 Pa of each co-reactant for 10 s. optB88-vdW is close kin to rev-vdW-DF2, and RPBE has no dispersion, which can give a molecule a false barrier to landing. The model has only the film's own surface and buries free carbon only where a quantity says so, so it can miss the decomposition that ends a real window. It assumes that by-products never return, so that an uphill cycle can run, that a dose of Si or B limits itself, and that just one layer of a compound film can react in a cycle, and mixes freely. It also assumes that H and a co-reactant's own species don't crowd the precursor's, though in DFT's layers they do. Many windows rest on that, so a note gives rev-vdW-DF2's value with shared crowding where it differs. Each cycle has its own list of steps, whose choice can change a carbon-bearing precursor's growth hundreds of times, and decide whether there is any. A full layer can jam, since a step's products need their whole size in it, which can give a false lack of growth. Growth can be very sensitive to those sizes: making one residue 7% smaller cut one cycle's a hundredfold, and giving fragments that differ only in H their own sizes, in place of one, moved some onsets by over 200 K, in several functionals alike. Growth counts as the film's where it's near its composition, the precursor doesn't go on depositing with its residues, and no one foreign solid stays favoured, with over one atom a nm² of its foreign elements on the face, through all the doses (in unlimited growth, the precursor's) of the last cycle, or of most of the last ones where they swing. One usually is after some dose, so a real film may be impure. Growth doesn't count as self-limited where a longer dose of the precursor, or of a co-reactant with Al or Zn, was found to raise the deposit steeply, to several layers. All four functionals put every checked deposition from a halide, a carbonyl or RuO4 too far uphill, by about half of its enthalpy's mean size, so a lack of growth, or etching, may be false even where they agree. This model missed our pass mark against published processes (70% of each outcome right, and temperatures within 50 K, better than guessing their median and 75% in order). So did an earlier version, whose cases guided its changes. It ran at its own doses, on flat faces, and is fitted to no case, but wasn't built blind to any. Growth counted, self-limited or not, at any temperature that the paper tried, unless one foreign solid stayed favoured. The figures are rev-vdW-DF2's. Its new cases are too few for a pass. Of 6 processes that grew the metal, it grew it in 3, but all of those are just old cases with one more dose. In 6 that grew an oxide or a nitride, it grew no metal, but nothing else either. For 7 precursors, its temperatures of decomposition were a mean 219 K from the published ones (42% of the absolute temperature; +162 K with its sign), or 120 K (23%; +40 K) if their carbon can become graphite, against 85 K for guessing their median. Many of the published ones are only upper bounds, and one is disputed. On the old cases, which are no test of the changes, it grew the metal in 19 of the 24 that did (RPBE in 4, and rev-vdW-DF2 in 2 if every adsorbate crowds every other), and wrongly in 3 of the 11 that didn't. It was off by 78 K (16%; +58 K) in 18 lowest reported temperatures of growth, against 47 K for guessing, and by 267 K (50%; +255 K) in 8 of decomposition, or 126 K (24%; +37 K) with graphite, against 86 K. Temperatures outside 50 to 650 °C count as those ends, and without graphite 9 of the 15 precursors didn't decompose below 650 °C. Most of the processes that grew the metal burn the ligands of Ru, Rh or Ir, and none confirms the model's growth from a chloride, or of a silicide or an aluminide. The model also missed our pass mark on published processes for Co, Cu, Ni, Pt, W and four nitrides, with no silicide or aluminide among them. They were listed beforehand, but the model was then changed after runs on closely related cycles, and a few weren't calculated. In rev-vdW-DF2 it grew the metal in 13 of 15 that did (7 if every adsorbate crowds every other, and 4 in RPBE), though two of those were only a Cu precursor's own decomposition. The count stayed at 13 until more of nitrogen's steps were added, which made it 14, but that came after these results had been seen, so the gain is no test. It grew the metal in just 2 of 12 more that had been set aside as poorer tests. It grew a conducting nitride in 2 of 10 that did, and only from 450 °C. Of 28 that gave an oxide, another nitride or nothing, it wrongly grew the conductor in 11 (4 with that crowding), and nothing in 14. With O₂ or O₃ as the only co-reactant, all 12 processes of Co, Cu, Ni and W really gave oxides, but it gave the metal in 7. It was off by a mean 122 K (23% of the absolute temperature; +89 K with its sign) in 11 lowest reported temperatures of growth, most of all on the nitrides, against 79 K for guessing their median. In 11 temperatures of decomposition, many only bounds and none on Cu or Ni, it was off by 264 K (51%; +264 K), or 135 K (26%; +84 K) with graphite, against 66 K. Those figures count as 650 °C the 2 that didn't grow below that, and the 7 that didn't decompose (1 with graphite)."], "members": [{"member": "Ir(100)", "note": "With shared crowding, 473 K. The precursor's carbon has no sink in the model's main runs, so any that stays shuts the face, and limits the growth by assumption. A lack of deposition by the precursor alone, or a window's upper end, is therefore no sign that it's stable. In the other limit, if its carbon can also become graphite with no barrier, which may be too easy, the precursor alone first goes on depositing at 175 °C in rev-vdW-DF2. Only bare C atoms and chains become graphite, so any other fragments can jam the face, and delay that by over 100 K.", "rev-vdW-DF2": 448.0, "r²SCAN+rVV10": 448.0, "optB88-vdW": 473.0, "RPBE": 448.0}, {"member": "Ir(111)", "note": "The precursor's carbon has no sink in the model's main runs, so any that stays shuts the face, and limits the growth by assumption. A lack of deposition by the precursor alone, or a window's upper end, is therefore no sign that it's stable. In the other limit, if its carbon can also become graphite with no barrier, which may be too easy, the precursor alone first goes on depositing at 175 °C in rev-vdW-DF2. Only bare C atoms and chains become graphite, so any other fragments can jam the face, and delay that by over 100 K.", "rev-vdW-DF2": 448.0, "r²SCAN+rVV10": 473.0, "optB88-vdW": 448.0, "RPBE": 523.0}, {"member": "Ir(211)", "note": "In the model all sites are alike, and each fragment and top has the best place that was found, so on this face every site can act as the step's edge, and the terraces have no paths of their own. As the precursor lands, a ligand already lets go of much of its hold on the metal, so its binding includes that, and its first barriers aren't those of the whole molecule. Whether a search finds such a form is partly chance, and can make similar precursors' binding differ by over 2 eV. The precursor's carbon has no sink in the model's main runs, so any that stays shuts the face, and limits the growth by assumption. A lack of deposition by the precursor alone, or a window's upper end, is therefore no sign that it's stable. In the other limit, if its carbon can also become graphite with no barrier, which may be too easy, the precursor alone first goes on depositing at 200 °C in rev-vdW-DF2. Only bare C atoms and chains become graphite, so any other fragments can jam the face, and delay that by over 100 K.", "rev-vdW-DF2": 473.0, "r²SCAN+rVV10": 498.0, "optB88-vdW": 498.0, "RPBE": 448.0}, {"member": "IrSi(011)", "note": "No temperature can be given in r²SCAN+rVV10, optB88-vdW and RPBE. With shared crowding, 873 K. Any metal from the precursor by itself grows at this compound face's rates, though it would soon cover the face, so such growth may be false. As the precursor lands, a ligand already lets go of much of its hold on the metal, so its binding includes that, and its first barriers aren't those of the whole molecule. Whether a search finds such a form is partly chance, and can make similar precursors' binding differ by over 2 eV. The precursor's carbon has no sink in the model's main runs, so any that stays shuts the face, and limits the growth by assumption. A lack of deposition by the precursor alone, or a window's upper end, is therefore no sign that it's stable. In the other limit, if its carbon can also become graphite with no barrier, which may be too easy, the precursor alone first goes on depositing at 550 °C in rev-vdW-DF2. Only bare C atoms and chains become graphite, so any other fragments can jam the face, and delay that by over 100 K. Near or below the simulated amounts of O*, DFT's layers rebuild the face or react, so their saturation is unsure, and a real face may go on reacting.", "rev-vdW-DF2": 823.0}], "agreement": {"margin": 25.0, "all methods but RPBE": {"on_each_member's_sign": {"agree": 3, "disagree": 0}, "on_each_pair's_order": {"agree": 0, "disagree": 0, "too_close_to_tell": 3}}, "all methods": {"on_each_member's_sign": {"agree": 3, "disagree": 0}, "on_each_pair's_order": {"agree": 0, "disagree": 1, "too_close_to_tell": 2}}, "r²SCAN+rVV10 against rev-vdW-DF2": {"on_each_member's_sign": {"agree": 3, "disagree": 0}, "on_each_pair's_order": {"agree": 0, "disagree": 0, "too_close_to_tell": 3}, "mean_difference": 16.7, "mean_absolute_difference_as_percent_of_the_mean_size": 3.7, "mean_absolute_difference_in_changes_between_members_as_percent_of_their_mean_size": null}, "optB88-vdW against rev-vdW-DF2": {"on_each_member's_sign": {"agree": 3, "disagree": 0}, "on_each_pair's_order": {"agree": 0, "disagree": 0, "too_close_to_tell": 3}, "mean_difference": 16.7, "mean_absolute_difference_as_percent_of_the_mean_size": 3.7, "mean_absolute_difference_in_changes_between_members_as_percent_of_their_mean_size": null}, "RPBE against rev-vdW-DF2": {"on_each_member's_sign": {"agree": 3, "disagree": 0}, "on_each_pair's_order": {"agree": 0, "disagree": 0, "too_close_to_tell": 3}, "mean_difference": 16.7, "mean_absolute_difference_as_percent_of_the_mean_size": 7.3, "mean_absolute_difference_in_changes_between_members_as_percent_of_their_mean_size": null}}}, {"quantity": "the width of the film's window of self-limited growth up to 400 °C, in K (25 for each temperature in it)", "methods_and_checks": ["Our own mean-field simulations of thermal ALD on one face of the film, every 25 °C from 50 to 650 °C, with rate constants from plane-wave DFT: rev-vdW-DF2's structures and vibrations, and each functional's single points. Doses are 10 Pa of the precursor for 2 s and 100 Pa of each co-reactant for 10 s. optB88-vdW is close kin to rev-vdW-DF2, and RPBE has no dispersion, which can give a molecule a false barrier to landing. The model has only the film's own surface and buries free carbon only where a quantity says so, so it can miss the decomposition that ends a real window. It assumes that by-products never return, so that an uphill cycle can run, that a dose of Si or B limits itself, and that just one layer of a compound film can react in a cycle, and mixes freely. It also assumes that H and a co-reactant's own species don't crowd the precursor's, though in DFT's layers they do. Many windows rest on that, so a note gives rev-vdW-DF2's value with shared crowding where it differs. Each cycle has its own list of steps, whose choice can change a carbon-bearing precursor's growth hundreds of times, and decide whether there is any. A full layer can jam, since a step's products need their whole size in it, which can give a false lack of growth. Growth can be very sensitive to those sizes: making one residue 7% smaller cut one cycle's a hundredfold, and giving fragments that differ only in H their own sizes, in place of one, moved some onsets by over 200 K, in several functionals alike. Growth counts as the film's where it's near its composition, the precursor doesn't go on depositing with its residues, and no one foreign solid stays favoured, with over one atom a nm² of its foreign elements on the face, through all the doses (in unlimited growth, the precursor's) of the last cycle, or of most of the last ones where they swing. One usually is after some dose, so a real film may be impure. Growth doesn't count as self-limited where a longer dose of the precursor, or of a co-reactant with Al or Zn, was found to raise the deposit steeply, to several layers. All four functionals put every checked deposition from a halide, a carbonyl or RuO4 too far uphill, by about half of its enthalpy's mean size, so a lack of growth, or etching, may be false even where they agree. This model missed our pass mark against published processes (70% of each outcome right, and temperatures within 50 K, better than guessing their median and 75% in order). So did an earlier version, whose cases guided its changes. It ran at its own doses, on flat faces, and is fitted to no case, but wasn't built blind to any. Growth counted, self-limited or not, at any temperature that the paper tried, unless one foreign solid stayed favoured. The figures are rev-vdW-DF2's. Its new cases are too few for a pass. Of 6 processes that grew the metal, it grew it in 3, but all of those are just old cases with one more dose. In 6 that grew an oxide or a nitride, it grew no metal, but nothing else either. For 7 precursors, its temperatures of decomposition were a mean 219 K from the published ones (42% of the absolute temperature; +162 K with its sign), or 120 K (23%; +40 K) if their carbon can become graphite, against 85 K for guessing their median. Many of the published ones are only upper bounds, and one is disputed. On the old cases, which are no test of the changes, it grew the metal in 19 of the 24 that did (RPBE in 4, and rev-vdW-DF2 in 2 if every adsorbate crowds every other), and wrongly in 3 of the 11 that didn't. It was off by 78 K (16%; +58 K) in 18 lowest reported temperatures of growth, against 47 K for guessing, and by 267 K (50%; +255 K) in 8 of decomposition, or 126 K (24%; +37 K) with graphite, against 86 K. Temperatures outside 50 to 650 °C count as those ends, and without graphite 9 of the 15 precursors didn't decompose below 650 °C. Most of the processes that grew the metal burn the ligands of Ru, Rh or Ir, and none confirms the model's growth from a chloride, or of a silicide or an aluminide. The model also missed our pass mark on published processes for Co, Cu, Ni, Pt, W and four nitrides, with no silicide or aluminide among them. They were listed beforehand, but the model was then changed after runs on closely related cycles, and a few weren't calculated. In rev-vdW-DF2 it grew the metal in 13 of 15 that did (7 if every adsorbate crowds every other, and 4 in RPBE), though two of those were only a Cu precursor's own decomposition. The count stayed at 13 until more of nitrogen's steps were added, which made it 14, but that came after these results had been seen, so the gain is no test. It grew the metal in just 2 of 12 more that had been set aside as poorer tests. It grew a conducting nitride in 2 of 10 that did, and only from 450 °C. Of 28 that gave an oxide, another nitride or nothing, it wrongly grew the conductor in 11 (4 with that crowding), and nothing in 14. With O₂ or O₃ as the only co-reactant, all 12 processes of Co, Cu, Ni and W really gave oxides, but it gave the metal in 7. It was off by a mean 122 K (23% of the absolute temperature; +89 K with its sign) in 11 lowest reported temperatures of growth, most of all on the nitrides, against 79 K for guessing their median. In 11 temperatures of decomposition, many only bounds and none on Cu or Ni, it was off by 264 K (51%; +264 K), or 135 K (26%; +84 K) with graphite, against 66 K. Those figures count as 650 °C the 2 that didn't grow below that, and the 7 that didn't decompose (1 with graphite)."], "members": [{"member": "Ir(100)", "note": "The precursor's carbon has no sink in the model's main runs, so any that stays shuts the face, and limits the growth by assumption. A lack of deposition by the precursor alone, or a window's upper end, is therefore no sign that it's stable. In the other limit, if its carbon can also become graphite with no barrier, which may be too easy, the precursor alone first goes on depositing at 175 °C in rev-vdW-DF2. Only bare C atoms and chains become graphite, so any other fragments can jam the face, and delay that by over 100 K.", "rev-vdW-DF2": 0.0, "r²SCAN+rVV10": 0.0, "optB88-vdW": 0.0, "RPBE": 0.0}, {"member": "Ir(111)", "note": "The precursor's carbon has no sink in the model's main runs, so any that stays shuts the face, and limits the growth by assumption. A lack of deposition by the precursor alone, or a window's upper end, is therefore no sign that it's stable. In the other limit, if its carbon can also become graphite with no barrier, which may be too easy, the precursor alone first goes on depositing at 175 °C in rev-vdW-DF2. Only bare C atoms and chains become graphite, so any other fragments can jam the face, and delay that by over 100 K.", "rev-vdW-DF2": 0.0, "r²SCAN+rVV10": 0.0, "optB88-vdW": 0.0, "RPBE": 0.0}, {"member": "Ir(211)", "note": "In the model all sites are alike, and each fragment and top has the best place that was found, so on this face every site can act as the step's edge, and the terraces have no paths of their own. As the precursor lands, a ligand already lets go of much of its hold on the metal, so its binding includes that, and its first barriers aren't those of the whole molecule. Whether a search finds such a form is partly chance, and can make similar precursors' binding differ by over 2 eV. The precursor's carbon has no sink in the model's main runs, so any that stays shuts the face, and limits the growth by assumption. A lack of deposition by the precursor alone, or a window's upper end, is therefore no sign that it's stable. In the other limit, if its carbon can also become graphite with no barrier, which may be too easy, the precursor alone first goes on depositing at 200 °C in rev-vdW-DF2. Only bare C atoms and chains become graphite, so any other fragments can jam the face, and delay that by over 100 K.", "rev-vdW-DF2": 0.0, "r²SCAN+rVV10": 0.0, "optB88-vdW": 0.0, "RPBE": 0.0}, {"member": "IrSi(011)", "note": "Any metal from the precursor by itself grows at this compound face's rates, though it would soon cover the face, so such growth may be false. As the precursor lands, a ligand already lets go of much of its hold on the metal, so its binding includes that, and its first barriers aren't those of the whole molecule. Whether a search finds such a form is partly chance, and can make similar precursors' binding differ by over 2 eV. The precursor's carbon has no sink in the model's main runs, so any that stays shuts the face, and limits the growth by assumption. A lack of deposition by the precursor alone, or a window's upper end, is therefore no sign that it's stable. In the other limit, if its carbon can also become graphite with no barrier, which may be too easy, the precursor alone first goes on depositing at 550 °C in rev-vdW-DF2. Only bare C atoms and chains become graphite, so any other fragments can jam the face, and delay that by over 100 K. In rev-vdW-DF2 at 350 to 400 °C a dose converts or removes nearly all of the main solid in the one layer within reach, so with a deeper reach it might go on. Near or below the simulated amounts of O*, DFT's layers rebuild the face or react, so their saturation is unsure, and a real face may go on reacting.", "rev-vdW-DF2": 0.0, "r²SCAN+rVV10": 0.0, "optB88-vdW": 0.0, "RPBE": 0.0}], "agreement": {"margin": 25.0, "all methods but RPBE": {"on_each_member's_sign": {"agree": 0, "disagree": 0, "too_close_to_tell": 4}, "on_each_pair's_order": {"agree": 0, "disagree": 0, "too_close_to_tell": 6}}, "all methods": {"on_each_member's_sign": {"agree": 0, "disagree": 0, "too_close_to_tell": 4}, "on_each_pair's_order": {"agree": 0, "disagree": 0, "too_close_to_tell": 6}}, "r²SCAN+rVV10 against rev-vdW-DF2": {"on_each_member's_sign": {"agree": 0, "disagree": 0, "too_close_to_tell": 4}, "on_each_pair's_order": {"agree": 0, "disagree": 0, "too_close_to_tell": 6}, "mean_difference": 0.0, "mean_absolute_difference_as_percent_of_the_mean_size": null, "mean_absolute_difference_in_changes_between_members_as_percent_of_their_mean_size": null}, "optB88-vdW against rev-vdW-DF2": {"on_each_member's_sign": {"agree": 0, "disagree": 0, "too_close_to_tell": 4}, "on_each_pair's_order": {"agree": 0, "disagree": 0, "too_close_to_tell": 6}, "mean_difference": 0.0, "mean_absolute_difference_as_percent_of_the_mean_size": null, "mean_absolute_difference_in_changes_between_members_as_percent_of_their_mean_size": null}, "RPBE against rev-vdW-DF2": {"on_each_member's_sign": {"agree": 0, "disagree": 0, "too_close_to_tell": 4}, "on_each_pair's_order": {"agree": 0, "disagree": 0, "too_close_to_tell": 6}, "mean_difference": 0.0, "mean_absolute_difference_as_percent_of_the_mean_size": null, "mean_absolute_difference_in_changes_between_members_as_percent_of_their_mean_size": null}}}]}